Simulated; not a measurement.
{"formula": "HfMn4Pt15", "space_group": "P4/mmm", "property": "plasma frequency and Fermi velocity", "method": {"name": "r²SCAN", "program": "The DFT code and BoltzTraP2 26.3.1", "known_error": "In our tests on 28 metals, its plasma frequencies missed the measured ones by 13% in the median and were mostly too high, most of all in the magnets Fe and FeSn, at 1.7 and 2.6 times the measured."}, "notes": ["BoltzTraP2 interpolated the bands from 8330 irreducible k-points. The sums over the Fermi surface are at 300 K, without spin–orbit coupling. The plasma frequency is Drude's, unscreened. All electrons are taken to have one mean free path λ, which isn't calculated. Correlations that make electrons heavier are left out.", "These are the figures of the magnetic order that is given, and can change much with that order.", "The remaining notes are on the crystal's structure and ground state.", "r²SCAN can give a metal moments that are too large, or that the real one lacks, and can choose the wrong order."], "values": {"plasma_frequency_eV": 4.34, "rms_fermi_velocity_1e5_m_per_s": 3.93, "resistivity_times_mean_free_path_1e-16_ohm_m2": 11.9, "lowest_plasma_frequency_eV": 3.86, "highest_plasma_frequency_eV": 4.56, "resistivity_times_mean_free_path_along_best_axis_1e-16_ohm_m2": 10.7, "resistivity_times_mean_free_path_along_worst_axis_1e-16_ohm_m2": 15.2, "spin_polarisation_of_current_percent": 11}, "structure": {"cell": {"a": 3.932, "c": 19.638}, "sites": [["Hf", "1a", 0, 0, 0], ["Mn", "2g", 0, 0, 0.2044], ["Mn", "2g", 0, 0, 0.401], ["Pt", "1c", 0.5, 0.5, 0], ["Pt", "2e", 0, 0.5, 0.5], ["Pt", "2h", 0.5, 0.5, 0.2025], ["Pt", "2h", 0.5, 0.5, 0.4011], ["Pt", "4i", 0, 0.5, 0.1027], ["Pt", "4i", 0, 0.5, 0.3022]], "relaxed_in": "r²SCAN", "starting_structure": "a guess, made by putting other elements into another crystal's structure, and relaxing or resizing it with learned potentials"}, "ground_state": {"method": "r²SCAN", "program": "dft", "energy_above_hull_meV_per_atom": 3, "magnetic_order": "ferromagnetic"}, "notes_on_the_results": {"notes": ["The plasma frequency is 4.56 eV in the ab plane and 3.86 along c, with a root mean square of 4.34.", "The resistivity times λ is 10.7 × 10⁻¹⁶ Ω m² in the ab plane and 15.2 along c, with a harmonic mean of 11.9.", "The mean plasma frequency is 3.23 eV for the majority spin and 2.90 eV for the minority spin, which add in squares. In these sums the two spins have 0.43 and 0.28 states per eV and atom, with root-mean-square velocities of 3.76 and 4.19 × 10⁵ m/s. With one relaxation time, the current's spin polarisation is 11%, in favour of the majority spin."]}, "run_times": {"this_property": ["r²SCAN single point with band energies, 78 runs (20 atoms, 784 k-points, spin-polarised): from 64 s (bands at 166 k-points) to 6.8 min (bands at 213 k-points) on 16 vCPUs, summing to 3.8 h.", "BoltzTraP2, band interpolation and Boltzmann transport, 6 runs (20 atoms): from 6 s (29 bands, 44 irreducible k-points) to 1.9 min (29 bands, 3,125 irreducible k-points) on 4 vCPUs, summing to 2.7 min.", "BoltzTraP2, band interpolation and Boltzmann transport (20 atoms, 29 bands, 8,330 irreducible k-points): 6.0 min on 32 vCPUs (AMD EPYC).", "Together these used 64 vCPU-hours."]}}